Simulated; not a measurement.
{"formula": "V2CTe2", "space_group": "R-3m", "property": "plasma frequency and Fermi velocity", "method": {"name": "r²SCAN+rVV10", "program": "The DFT code and BoltzTraP2 26.3.1", "known_error": "In our tests on 28 metals, its plasma frequencies missed the measured ones by 13% in the median and were mostly too high, most of all in the magnets Fe and FeSn, at 1.7 and 2.6 times the measured."}, "notes": ["BoltzTraP2 interpolated the bands from 595 irreducible k-points. The sums over the Fermi surface are at 300 K, without spin–orbit coupling. The plasma frequency is Drude's, unscreened. All electrons are taken to have one mean free path λ, which isn't calculated. Correlations that make electrons heavier are left out."], "values": {"plasma_frequency_eV": 2.28, "rms_fermi_velocity_1e5_m_per_s": 3.28, "resistivity_times_mean_free_path_1e-16_ohm_m2": 33.6, "lowest_plasma_frequency_eV": 0.73, "highest_plasma_frequency_eV": 2.74, "resistivity_times_mean_free_path_along_best_axis_1e-16_ohm_m2": 23.1, "resistivity_times_mean_free_path_along_worst_axis_1e-16_ohm_m2": 359}, "structure": {"cell": {"a": 3.247, "c": 29.212}, "sites": [["V", "6c", 0, 0, 0.3672], ["C", "3a", 0, 0, 0], ["Te", "6c", 0, 0, 0.2327]], "relaxed_in": "r²SCAN+rVV10", "starting_structure": "a guess, made by putting other elements into a structure that a learned potential had relaxed, and scaling its cell"}, "ground_state": {"method": "r²SCAN+rVV10", "program": "dft", "energy_above_hull_meV_per_atom": 156, "magnetic_order": "none"}, "notes_on_the_results": {"notes": ["The plasma frequency is 2.74 eV in the ab plane and 0.73 along c, with a root mean square of 2.28. On their own k-mesh, these sums have 0.33 states per eV and atom at the Fermi level.", "The resistivity times λ is 23.1 × 10⁻¹⁶ Ω m² in the ab plane and 359 along c, with a harmonic mean of 33.6."]}, "run_times": {"this_property": ["r²SCAN+rVV10 single point with band energies, 2 runs (5 atoms, 675 k-points): 9 s (bands at 88 k-points) and 14 s (bands at 264 k-points) on 4 vCPUs (Intel Xeon).", "r²SCAN+rVV10 single point with band energies, 3 runs (5 atoms, 675 k-points): from 7 s (bands at 320 k-points) to 10 s (bands at 595 k-points) on 16 vCPUs (AMD EPYC), summing to 25 s.", "BoltzTraP2, band interpolation and Boltzmann transport, 3 runs (5 atoms, 5 bands): from 4 s (88 irreducible k-points) to 5 s (595 irreducible k-points) on 4 vCPUs, summing to 13 s.", "Together these used 9.1 vCPU-minutes."]}}